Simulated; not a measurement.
{"material": "Pnma LaFeO₃(001) on R-3m Ba₃V₂O₈(01-12)", "family": "junctions of semiconductors and insulators", "design": {"substrate": "Ba3V2O8", "film": "LaFeO3", "fit": 1}, "method": "One abrupt interface between two stoichiometric slabs in vacuum, at 0 K, with the film strained to the substrate. Indices are on the axes of each space group's standard setting. Each crystal was relaxed beforehand in r²SCAN+rVV10 in VASP. The learned potential PET-MAD ranked its faces and endings, and with D3 chose the arrangement, and but for magnetic metals and some other magnets set the film's thinning and inner displacements and each slab's far face, which DFT holds as they are. r²SCAN+rVV10 in our DFT code (PAW, 480 eV, dipole correction) relaxed up to 6 Å on each side of the interface, and the same atoms of each slab alone, for up to three pairs of endings. The values are those of the pair with the highest work of separation less the cost of its two cuts, which is the potential's less what the bare slabs gain in DFT. Band edges are those of the unstrained bulk crystals in HSE06, plus any spin–orbit shift from r²SCAN in VASP, lined up by the atoms' potentials in each slab's middle, and followed to the interface along any field there.", "check_against_measurements": {"summary": "The valence offsets were compared with published measurements on 103 pairs, whatever face was measured, and the conduction offsets on 40, many of them derived from measured gaps. They were 0.91 and 0.93 eV off (root mean square). Half of the valence offsets were within 0.38 eV, but 19 missed by over 1 eV, and the worst by 3.9 eV. Sorted afterwards, those with a face that is said to be made neutral by a partly filled plane, or with a warning of a field, did no better than predicting no change, and those with a gap of over 6 eV were about 1.2 eV off. The work and the dipole are unchecked. About a fifth of the library was added after this comparison: most of its magnets, ordered alloys and semimetals, every crystal of over 24 atoms, and those with Pr, Nd or a noble gas.", "properties": {"valence offset": {"bar": "missed, with a mean error in a change of 0.92 eV, against a bar of 0.35 and 1.76 for predicting no change", "least_change_taken_as_resolved": "0.95 eV"}, "conduction offset": {"bar": "missed, with a mean error in a change of 0.70 eV, against a bar of 0.35 and 1.42 for predicting no change", "least_change_taken_as_resolved": "0.95 eV"}}}, "known_limit": "Our DFT code often warns that a k-mesh, which is shifted off Γ, lacks the crystal's symmetry. For 107 bulk crystals with that warning, the HSE06 gaps were within 0.1 eV of VASP's. Its effect on the slabs is untested.", "warnings": ["HSE06 can miss a magnet's gap by over 1 eV. It makes those of iron(III)'s and chromium(III)'s oxides too wide, and those of manganese(II)'s compounds too narrow.", "Nothing tests how far the two crystals would react in time, or whether this interface could be grown. Other faces, endings or oxygen contents can give very different values."], "substrate": {"formula": "Ba3V2O8", "space_group": "R-3m", "lattice_lengths_A": [5.751, 5.751, 21.286], "face": "(01-12)", "cells_in_the_ending": 1, "outer_planes_before_relaxing": "BaO, O at 0.5 Å, V at 1.2 Å, BaO₄ at 2.1 Å", "on_the_relaxed_bare_face": "each element's outermost atom lies at a depth of 0.0 Å for O, 0.5 Å for Ba and 1.3 Å for V", "hse06_gap_eV": 5.34, "r2scan_rvv10_gap_without_spin_orbit_coupling_eV": 4.16, "spin_orbit_coupling_included": true, "bare_ionisation_energy_eV": 6.83, "bare_electron_affinity_eV": 1.49}, "film": {"formula": "LaFeO3", "space_group": "Pnma", "lattice_lengths_A": [5.544, 7.82, 5.533], "face": "(001)", "cells_in_the_ending": 1, "outer_planes_before_relaxing": "O₂, O at 0.8 Å, La₂Fe₂ at 1.2 Å, O at 1.6 Å", "on_the_relaxed_bare_face": "each element's outermost atom lies at a depth of 0.0 Å for O, 0.9 Å for La and 1.0 Å for Fe", "space_group_note": "The group is that without the spins. The cell was relaxed in a magnetic order of lower symmetry.", "note": "The lattice lengths are the unstrained crystal's, and the bare levels the strained film's.", "hse06_gap_eV": 3.66, "r2scan_rvv10_gap_without_spin_orbit_coupling_eV": 1.7, "spin_orbit_coupling_included": false, "bare_ionisation_energy_eV": 6.25, "bare_electron_affinity_eV": 2.6}, "fit": "1 cell of LaFeO₃(001) on 1 of Ba₃V₂O₈(01-12), with [100] along [2-1-10], in 45.0 Å² and 122 atoms; the film is strained by +3.7% and +0.2% in the plane and −1.4% along its normal", "values": {"valence_offset_eV": 1.48, "conduction_offset_eV": -0.2, "work_of_separation_J_per_m2": 1.29, "shortest_distance_across_A": 2.44, "interface_dipole_eV": 0.9, "alignment": "straddling (type I), with the lower conduction edge in LaFeO₃ and the higher valence edge in LaFeO₃"}, "standard_errors": {}, "definitions": {"valence_offset_eV": "The film's valence edge less the substrate's.", "conduction_offset_eV": "The film's conduction edge less the substrate's.", "work_of_separation_J_per_m2": "The energy to part the interface into two relaxed slabs, with the film still strained.", "shortest_distance_across_A": "The shortest distance between an atom of the substrate and one of the film.", "interface_dipole_eV": "How far joining raises the film's levels against the substrate's, from where a common vacuum level puts them."}, "search": ["the learned potential PET-MAD, with D3's dispersion, relaxed 30 placings of 2 pairs of endings, and has a work of separation of 1.42 J/m² for this one", "Ba₃V₂O₈ ends, before relaxing and in one cell of its face, in BaO, O at 0.5 Å, V at 1.2 Å, BaO₄ at 2.1 Å", "LaFeO₃ ends, before relaxing and in one cell of its face, in O₂, O at 0.8 Å, La₂Fe₂ at 1.2 Å, O at 1.6 Å", "the potential has no spin, and was given Ga in place of Fe"], "other_endings": ["in the same DFT with LaFeO₃ ending in O, O at 0.4 Å, O at 1.1 Å, La₂Fe₂ at 1.6 Å (the cut goes through a plane of O₂, and leaves it partly filled, with O), which ranks 0.14 J/m² behind: valence offset +0.61 eV, conduction offset −1.07 eV, dipole +0.31 eV and work of separation 1.00 J/m², with a bare ionisation energy of 6.53 eV for LaFeO₃ and La–O nearest across (its joined cell's furthest atom, of O, moved 0.49 Å)"], "bonding": "shortest distance across 2.44 Å (La–O, the film's atom first); contacts within 1.17 times their covalent radii and 0.7 Å of both atoms' shortest: La–O 4.4 per nm² at 2.44–2.49 Å, O–Ba 6.7 per nm² at 2.63–3.09 Å", "magnetism": ["bulk LaFeO₃ is antiferromagnetic, with 4.0 µB on Fe, which came lowest from 4 collinear starts in VASP's r²SCAN before it was relaxed, by 93 meV for each magnetic atom; longer and non-collinear orders weren't tried, and the real crystal's may differ", "in our DFT code's spheres, which differ from VASP's, its magnetic atoms nearest the interface have 3.6 µB on Fe, against 3.6 µB on Fe at the bare face; inside the slab they have 3.8 µB on Fe", "LaFeO₃'s cells are counted as magnetic ones, and its slab's moments needn't cancel", "LaFeO₃'s edges leave out spin–orbit coupling", "with spins started as in the bulk, the joined cell has 0.0 µB, and its parts 0.0"], "moments_of_the_structures_atoms_bohr_magnetons": [0.0, -0.0, 0.0, -0.0, 0.0, 0.0, 0.0, 0.0, 0.0, -0.0, -0.0, -0.0, 0.0, 0.0, -0.0, 0.0, -0.0, 0.0, 0.0, -0.0, 0.0, 0.0, -0.0, 0.0, -0.0, 0.0, 0.0, 0.0, -0.0, -0.0, -0.0, -0.0, -0.0, -0.0, -0.0, 0.0, -0.0, 0.0, 0.0, -0.0, 0.0, 0.0, -0.0, 0.0, 0.0, 0.0, 0.0, -0.0, -0.0, 0.0, 0.0, 0.01, -0.17, 0.17, 0.0, 0.0, 3.62, -3.62, -0.0, 0.0, 0.03, -0.03, -0.07, 0.07, 0.0, 0.0, -3.76, 3.76, 0.0, -0.0, -0.01, 0.01, 0.01, -0.01, 0.0, 0.0, 3.79, -3.79, -0.0, -0.0, 0.01, -0.01, -0.01, 0.01, 0.0, -0.0, -3.79, 3.79, -0.0, -0.0, -0.02, 0.02, 0.01, -0.01, 0.0, -0.0, 3.79, -3.79, -0.0, 0.0, -0.01, -0.0, -0.01, 0.01, -0.0, -0.0, -3.77, 3.78, -0.0, -0.0, -0.1, 0.09, 0.04, -0.03, -0.02, 0.0, 3.6, -3.58, -0.0, -0.01, -0.15, 0.17], "structure": {"cell_A": [[5.751, 0.0, 0.0], [0.0, 7.834, 0.0], [0.0, 0.0, 50.4]], "symbols": "O Ba O V O O Ba O O V O Ba O O Ba O V O O Ba O O V O Ba O O Ba O V O O Ba O O V O Ba O O Ba O V O O Ba O O V O Ba O O O O La Fe Fe La O O O O O O La Fe Fe La O O O O O O La Fe Fe La O O O O O O La Fe Fe La O O O O O O La Fe Fe La O O O O O O La Fe Fe La O O O O O O La Fe Fe La O O O", "substrate_atoms": 52, "positions_from_the_learned_potential_A": [[5.74, 6.18, 6.54], [2.87, 5.49, 7.11], [5.72, 1.03, 7.35], [5.74, 7.28, 7.84], [1.46, 3.85, 8.64], [4.29, 3.85, 8.65], [2.88, 1.53, 8.87], [4.3, 7.01, 8.8], [1.45, 7.02, 8.78], [0.0, 3.64, 9.52], [0.0, 2.11, 10.28], [2.88, 5.39, 10.63], [5.75, 4.82, 10.77], [2.87, 0.28, 11.2], [0.0, 7.56, 11.36], [2.88, 3.01, 11.7], [2.88, 1.48, 12.42], [4.27, 5.93, 13.12], [1.48, 5.93, 13.12], [0.0, 3.61, 13.26], [1.48, 1.3, 13.4], [4.27, 1.3, 13.4], [2.88, 5.74, 14.1], [2.88, 4.2, 14.82], [5.75, 7.49, 15.11], [2.88, 6.95, 15.31], [0.0, 2.38, 15.72], [2.88, 1.84, 15.92], [0.0, 5.14, 16.21], [0.0, 3.59, 16.93], [1.4, 0.2, 17.63], [4.35, 0.2, 17.63], [2.88, 5.72, 17.77], [4.35, 3.41, 17.91], [1.4, 3.41, 17.91], [0.0, 0.02, 18.61], [0.02, 6.31, 19.31], [2.87, 1.77, 19.65], [5.75, 1.21, 19.85], [2.86, 4.49, 20.21], [0.0, 3.95, 20.38], [3.05, 7.25, 20.73], [2.9, 5.7, 21.44], [4.29, 2.34, 22.26], [1.55, 2.06, 22.27], [5.61, 7.75, 22.21], [1.42, 5.58, 22.29], [4.31, 5.43, 22.34], [2.94, 2.01, 23.26], [3.21, 0.46, 23.95], [0.13, 3.97, 23.94], [2.69, 3.21, 24.47], [2.63, 6.04, 43.86], [2.64, 1.9, 43.86], [0.88, 3.97, 43.11], [3.79, 0.06, 42.99], [1.02, 2.02, 42.86], [1.02, 5.92, 42.86], [3.43, 3.97, 42.95], [0.62, 0.06, 42.76], [4.96, 5.71, 41.87], [4.95, 2.23, 41.87], [2.03, 5.7, 41.24], [2.03, 2.24, 41.24], [3.59, 0.05, 40.6], [0.55, 3.97, 40.34], [3.72, 2.0, 40.25], [3.72, 5.94, 40.24], [1.05, 0.05, 40.17], [3.84, 3.97, 39.93], [5.35, 6.22, 39.08], [5.35, 1.72, 39.08], [2.5, 6.2, 38.68], [2.5, 1.74, 38.68], [0.93, 3.97, 37.91], [3.94, 0.05, 37.58], [0.82, 2.01, 37.53], [0.82, 5.93, 37.53], [3.45, 3.97, 37.48], [0.71, 0.06, 37.15], [4.89, 5.66, 36.38], [4.89, 2.28, 36.38], [2.01, 5.66, 35.95], [2.01, 2.28, 35.95], [3.59, 0.06, 35.18], [0.58, 3.97, 34.85], [3.69, 2.01, 34.8], [3.69, 5.93, 34.8], [1.06, 0.05, 34.75], [3.8, 3.97, 34.42], [5.37, 6.2, 33.65], [5.37, 1.74, 33.65], [2.5, 6.2, 33.22], [2.5, 1.74, 33.22], [0.93, 3.97, 32.45], [3.94, 0.05, 32.12], [0.82, 2.01, 32.07], [0.82, 5.93, 32.07], [3.45, 3.97, 32.03], [0.71, 0.06, 31.69], [4.89, 5.66, 30.92], [4.89, 2.28, 30.92], [2.04, 5.67, 30.51], [2.03, 2.28, 30.5], [3.56, 0.07, 29.72], [0.56, 3.97, 29.47], [3.71, 1.99, 29.34], [3.69, 5.96, 29.33], [1.1, 0.05, 29.29], [3.75, 3.96, 29.05], [5.41, 6.11, 28.4], [5.42, 1.83, 28.37], [2.55, 6.2, 27.66], [2.53, 1.75, 27.62], [1.06, 4.02, 26.92], [3.92, 0.07, 26.22], [0.73, 1.95, 26.8], [0.67, 5.96, 26.82], [3.53, 3.96, 26.66], [0.72, 0.01, 26.46], [4.91, 5.73, 25.65], [5.04, 2.19, 25.66]], "relaxed_positions_A": [[5.74, 6.18, 6.54], [2.87, 5.49, 7.11], [5.72, 1.03, 7.35], [5.74, 7.28, 7.84], [1.46, 3.85, 8.64], [4.29, 3.85, 8.65], [2.88, 1.53, 8.87], [4.3, 7.01, 8.8], [1.45, 7.02, 8.78], [0.0, 3.64, 9.52], [0.0, 2.11, 10.28], [2.88, 5.39, 10.63], [5.75, 4.82, 10.77], [2.87, 0.28, 11.2], [0.0, 7.56, 11.36], [2.88, 3.01, 11.7], [2.88, 1.48, 12.42], [4.27, 5.93, 13.12], [1.48, 5.93, 13.12], [0.0, 3.61, 13.26], [1.48, 1.3, 13.4], [4.27, 1.3, 13.4], [2.88, 5.74, 14.1], [2.88, 4.2, 14.82], [5.75, 7.49, 15.11], [2.88, 6.95, 15.31], [0.0, 2.38, 15.72], [2.88, 1.84, 15.92], [0.0, 5.14, 16.21], [0.0, 3.59, 16.93], [1.4, 0.2, 17.63], [4.35, 0.2, 17.63], [2.88, 5.72, 17.77], [4.35, 3.41, 17.91], [1.4, 3.41, 17.91], [0.0, 0.02, 18.61], [0.02, 6.31, 19.31], [2.87, 1.77, 19.66], [5.75, 1.21, 19.84], [2.85, 4.48, 20.21], [0.0, 3.95, 20.4], [3.02, 7.23, 20.71], [2.89, 5.69, 21.43], [4.28, 2.34, 22.24], [1.54, 2.07, 22.24], [5.62, 7.76, 22.21], [1.42, 5.57, 22.3], [4.32, 5.43, 22.32], [2.93, 2.02, 23.24], [3.17, 0.47, 23.93], [0.11, 3.97, 23.96], [2.68, 3.24, 24.43], [2.65, 6.04, 43.89], [2.66, 1.89, 43.89], [0.9, 3.96, 43.14], [3.81, 0.05, 43.03], [1.04, 2.02, 42.89], [1.04, 5.91, 42.89], [3.45, 3.97, 42.99], [0.64, 0.05, 42.79], [4.98, 5.7, 41.91], [4.97, 2.23, 41.9], [2.06, 5.7, 41.28], [2.05, 2.23, 41.28], [3.61, 0.05, 40.63], [0.57, 3.96, 40.38], [3.74, 2.0, 40.28], [3.74, 5.93, 40.28], [1.07, 0.05, 40.21], [3.86, 3.97, 39.96], [5.37, 6.22, 39.12], [5.37, 1.71, 39.11], [2.52, 6.19, 38.71], [2.52, 1.74, 38.71], [0.95, 3.97, 37.94], [3.96, 0.05, 37.61], [0.84, 2.01, 37.56], [0.84, 5.93, 37.56], [3.48, 3.97, 37.52], [0.73, 0.05, 37.18], [4.91, 5.66, 36.41], [4.91, 2.27, 36.41], [2.03, 5.66, 35.98], [2.04, 2.27, 35.98], [3.61, 0.05, 35.21], [0.6, 3.97, 34.88], [3.72, 2.01, 34.83], [3.72, 5.92, 34.84], [1.08, 0.05, 34.79], [3.82, 3.97, 34.46], [5.4, 6.19, 33.68], [5.4, 1.74, 33.68], [2.52, 6.19, 33.26], [2.52, 1.74, 33.26], [0.95, 3.97, 32.49], [3.96, 0.05, 32.15], [0.84, 2.01, 32.11], [0.84, 5.93, 32.1], [3.48, 3.97, 32.06], [0.73, 0.05, 31.73], [4.91, 5.66, 30.96], [4.91, 2.27, 30.96], [2.05, 5.65, 30.5], [2.04, 2.29, 30.5], [3.57, 0.05, 29.76], [0.58, 3.97, 29.47], [3.72, 1.98, 29.35], [3.7, 5.95, 29.34], [1.13, 0.05, 29.32], [3.8, 3.96, 29.05], [5.45, 6.13, 28.39], [5.46, 1.81, 28.38], [2.58, 6.2, 27.65], [2.58, 1.74, 27.65], [1.04, 4.0, 26.9], [3.86, 0.07, 26.24], [0.72, 1.95, 26.79], [0.67, 5.98, 26.79], [3.49, 3.96, 26.67], [0.77, 0.03, 26.44], [4.87, 5.74, 25.66], [4.97, 2.18, 25.67]], "largest_force_eV_per_A": 0.061}, "run_times": ["structure search with the learned potential PET-MAD and D3 (122 atoms): 469 s on 16 vCPUs (AMD EPYC).", "r²SCAN+rVV10 potentials and edges of a bulk crystal in our DFT code, 2 runs (13 to 20 atoms): 6 to 11 s each on 16 vCPUs (AMD EPYC).", "HSE06 band edges of a bulk crystal in our DFT code, 2 runs (13 to 20 atoms): 21 to 29 s each on 16 vCPUs (AMD EPYC).", "r²SCAN+rVV10 relaxation of a slab in our DFT code, 5 runs (52 to 122 atoms): 43 to 890 s each on 16 vCPUs (AMD EPYC, Intel Xeon).", "r²SCAN+rVV10 single point of a slab in our DFT code, 5 runs (52 to 122 atoms): 57 to 364 s each on 16 vCPUs (AMD EPYC, Intel Xeon)."]}